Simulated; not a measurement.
{"material": "Cmcm SrSn(111) on P-4m2 Ga₂AsP(100) [zincblende (110)]", "family": "metals on semiconductors and insulators", "design": {"substrate": "Ga2AsP", "film": "SrSn", "fit": 1}, "method": "One abrupt interface between two stoichiometric slabs in vacuum, at 0 K, with the film strained to the substrate. Indices are on the axes of each space group's standard setting. Each crystal was relaxed beforehand in r²SCAN+rVV10 in VASP. The learned potential PET-MAD ranked its faces and endings, and with D3 chose the arrangement, and but for magnetic metals and some other magnets set the film's thinning and inner displacements and each slab's far face, which DFT holds as they are. r²SCAN+rVV10 in our DFT code (PAW, 480 eV, dipole correction) relaxed up to 6 Å on each side of the interface, and the same atoms of each slab alone, for up to three pairs of endings. The values are those of the pair with the highest work of separation less the cost of its two cuts, which is the potential's less what the bare slabs gain in DFT. Band edges are those of the unstrained bulk crystals in HSE06, plus any spin–orbit shift from r²SCAN in VASP, lined up by the atoms' potentials in each slab's middle, and followed to the interface along any field there.", "check_against_measurements": {"summary": "The barriers were compared with published measurements on 249 pairs, whatever face was measured and with a pair's two barriers related by its measured gap, and were 0.45 eV off for electrons and 0.53 for holes (root mean square), with the largest misses on wide gaps. Their differences between two substrates under one metal beat predicting none, though for electrons only narrowly without the gaps of over 5 eV, but those between two metals on one substrate didn't: they were 0.44 eV off against 0.38, though 70% of those measured at 0.2 eV or more had the right sign. The works were compared with those of 62 pairs, mostly from liquid drops on ceramics or glass and then raised by 28% (the median by which the solid metals' calculated surface energies exceed their liquids' measured surface tensions), and were 0.76 J/m² too high on average, most of all on nitrides, SiC and diamond, and their differences were worse than predicting none (1.04 against 0.54 J/m²). The dipole is unchecked. Where two metals' barriers were calculated to differ by 0.65 eV or more, the measured difference was typically a third of that, so a ranking of metals is the calculation's, and may not hold in real contacts. The 25 electron barriers that were calculated at 0.6 eV or less, with 1.5 eV or more for holes, were 0.5 eV too low on average. About a fifth of the library was added after this comparison: most of its magnets, ordered alloys and semimetals, every crystal of over 24 atoms, and those with Pr, Nd or a noble gas. Eleven electron barriers with those metals, seven of them Cr's, were then 0.77 eV off, or 0.43 without Cr on BN, which was 2.2 eV too low. Three more were stopped unfinished.", "properties": {"electron barrier": {"bar": "missed, with an error in a change of substrate of 0.63 eV, against a bar of 0.40 and 1.31 for predicting no change", "least_change_taken_as_resolved": "0.65 eV"}, "hole barrier": {"bar": "missed, with an error in a change of substrate of 0.80 eV, against a bar of 0.40 and 1.71 for predicting no change", "least_change_taken_as_resolved": "0.8 eV"}}, "failed": {"a barrier's change between two metals on one substrate": "an error of 0.44 eV, against a bar of 0.40 and 0.38 for predicting no change", "work of separation": "an error in a change of 1.04 J/m², against a bar of 0.45 and 0.54 for predicting no change"}}, "known_limit": "Against measurements of liquid metals on crystals with a gap, this method's works of separation did worse than predicting no change. They are those of ideal, clean faces, and can be many times the measured ones, above all on diamond, SiC and nitrides.", "warnings": ["Under this face, Ga₂AsP's ordered cell has planes with unlike shares of As and P, where a random alloy's are alike. So its bare levels and the values belong to this ordering and ending, and needn't be the alloy's.", "Ga₂AsP is a small ordered cell, which stands for a crystal whose mixed atoms are usually disordered. Its gap and band edges may differ from a random one's by a few tenths of an eV.", "Nothing tests how far the two crystals would react in time, or whether this interface could be grown. Other faces, endings or oxygen contents can give very different values."], "substrate": {"formula": "Ga2AsP", "space_group": "P-4m2", "lattice_lengths_A": [3.912, 3.912, 5.561], "face": "(100)", "cells_in_the_ending": 1, "outer_planes_before_relaxing": "GaP, GaAs at 2.0 Å", "on_the_relaxed_bare_face": "each element's outermost atom lies at a depth of 0.0 Å for P, 0.5 Å for Ga and 2.1 Å for As", "hse06_gap_eV": 1.76, "r2scan_rvv10_gap_without_spin_orbit_coupling_eV": 1.45, "spin_orbit_coupling_included": true, "bare_ionisation_energy_eV": 5.4, "bare_electron_affinity_eV": 3.64}, "film": {"formula": "SrSn", "space_group": "Cmcm", "lattice_lengths_A": [5.071, 12.067, 4.5], "face": "(111)", "cells_in_the_ending": 1, "outer_planes_before_relaxing": "SrSn, SrSn at 1.0 Å", "on_the_relaxed_bare_face": "each element's outermost atom lies at a depth of 0.0 Å for Sn and 0.1 Å for Sr", "note": "The lattice lengths are the unstrained crystal's, and the bare levels the strained film's.", "bare_work_function_eV": 3.45}, "fit": "1 cell of SrSn(111) on 2 of Ga₂AsP(100), with [1-10] along [011], in 43.5 Å² and 64 atoms; the film is strained by +4.6% and −2.0% in the plane and −0.5% along its normal", "values": {"electron_barrier_eV": 1.58, "hole_barrier_eV": 0.18, "work_of_separation_J_per_m2": 1.12, "shortest_distance_across_A": 2.67, "interface_dipole_eV": -1.77}, "standard_errors": {}, "definitions": {"electron_barrier_eV": "The substrate's conduction edge less the Fermi level.", "hole_barrier_eV": "The Fermi level less the substrate's valence edge.", "work_of_separation_J_per_m2": "The energy to part the interface into two relaxed slabs, with the film still strained.", "shortest_distance_across_A": "The shortest distance between an atom of the substrate and one of the film.", "interface_dipole_eV": "How far joining raises the film's levels against the substrate's, from where a common vacuum level puts them."}, "search": ["the learned potential PET-MAD, with D3's dispersion, relaxed 32 placings of 2 pairs of endings, and has a work of separation of 1.15 J/m² for this one", "Ga₂AsP ends, before relaxing and in one cell of its face, in GaP, GaAs at 2.0 Å", "SrSn ends, before relaxing and in one cell of its face, in SrSn, SrSn at 1.0 Å", "Ga₂AsP's indices are on its ordered cell's axes, and its (100) is the (110) face of its parent zincblende"], "other_endings": ["in the same DFT with Ga₂AsP ending in GaAs, GaP at 2.0 Å, which ranks 0.08 J/m² behind: electron barrier 0.99 eV, hole barrier 0.77 eV, dipole −1.16 eV and work of separation 1.04 J/m², with a bare ionisation energy of 5.38 eV for Ga₂AsP and Sn–Ga nearest across (its joined cell's furthest atom, of Ga, moved 0.59 Å)"], "bonding": "shortest distance across 2.67 Å (Sn–Ga, the film's atom first); contacts within 1.17 times their covalent radii and 0.7 Å of both atoms' shortest: Sn–Ga 2.3 per nm² at 2.67 Å, Sr–P 4.6 per nm² at 2.88–2.97 Å", "structure": {"cell_A": [[3.912, 5.561, 0.0], [-3.912, 5.561, 0.0], [0.0, 0.0, 48.0]], "symbols": "Ga As Ga P Ga As Ga P Ga As Ga P Ga As Ga P Ga As Ga P Ga As Ga P Ga As Ga P Ga As Ga P Ga As Ga P Ga As Ga P Ga As Ga P Ga As Ga P Sn Sr Sr Sn Sn Sr Sr Sn Sn Sr Sr Sn Sn Sr Sr Sn", "substrate_atoms": 48, "positions_from_the_learned_potential_A": [[1.96, 4.55, 7.42], [0.0, 0.17, 6.68], [0.01, 1.43, 8.8], [-1.95, 8.34, 8.95], [1.96, 4.15, 10.9], [0.0, 0.04, 10.84], [0.0, 1.44, 12.83], [-1.96, 8.34, 12.83], [1.96, 4.12, 14.78], [0.0, 0.0, 14.78], [0.0, 1.44, 16.74], [-1.96, 8.34, 16.74], [1.96, 4.12, 18.7], [0.0, 0.0, 18.7], [0.0, 1.44, 20.65], [-1.96, 8.34, 20.65], [1.96, 4.12, 22.61], [0.0, 0.0, 22.61], [-0.0, 1.43, 24.58], [1.95, 2.78, 24.56], [1.96, 4.11, 26.53], [3.91, 5.56, 26.53], [-0.03, 1.45, 28.49], [1.91, 2.85, 28.51], [-1.96, 4.55, 7.42], [0.0, 5.73, 6.68], [0.01, 7.0, 8.8], [-1.95, 2.78, 8.95], [-1.95, 4.15, 10.9], [0.0, 5.6, 10.84], [-0.0, 7.0, 12.83], [1.96, 8.34, 12.83], [-1.96, 4.12, 14.78], [-0.0, 5.56, 14.78], [-0.0, 7.0, 16.74], [1.96, 8.34, 16.74], [-1.96, 4.12, 18.7], [-0.0, 5.56, 18.7], [-0.0, 7.0, 20.65], [1.96, 8.34, 20.65], [-1.96, 4.12, 22.61], [-0.0, 5.56, 22.61], [-0.0, 6.97, 24.62], [1.95, 8.32, 24.5], [-1.98, 4.13, 26.41], [-0.01, 5.54, 26.61], [-0.01, 7.15, 28.49], [-1.96, 2.81, 28.29], [-3.01, 6.36, 41.32], [-1.54, 3.16, 41.16], [2.3, 4.08, 40.51], [-0.27, 6.39, 40.39], [-0.41, 4.41, 38.16], [-2.94, 6.7, 37.94], [0.88, 7.69, 37.26], [2.31, 4.46, 37.06], [-1.84, 8.02, 34.91], [-0.39, 4.83, 34.7], [3.41, 5.78, 34.12], [0.89, 8.06, 33.82], [0.81, 6.17, 31.46], [-1.71, 8.51, 31.42], [-1.71, 3.93, 30.9], [-0.27, 0.61, 31.0]], "relaxed_positions_A": [[1.96, 4.55, 7.42], [0.0, 0.17, 6.68], [0.01, 1.43, 8.8], [-1.95, 8.34, 8.95], [1.96, 4.15, 10.9], [0.0, 0.04, 10.84], [0.0, 1.44, 12.83], [-1.96, 8.34, 12.83], [1.96, 4.12, 14.78], [0.0, 0.0, 14.78], [0.0, 1.44, 16.74], [-1.96, 8.34, 16.74], [1.96, 4.12, 18.7], [0.0, 0.0, 18.7], [0.0, 1.44, 20.65], [-1.96, 8.34, 20.65], [1.96, 4.12, 22.61], [0.0, 0.0, 22.61], [-0.02, 1.43, 24.57], [1.94, 2.77, 24.56], [1.95, 4.11, 26.52], [3.88, 5.56, 26.53], [-0.07, 1.43, 28.5], [1.85, 2.86, 28.52], [-1.96, 4.55, 7.42], [0.0, 5.73, 6.68], [0.01, 7.0, 8.8], [-1.95, 2.78, 8.95], [-1.95, 4.15, 10.9], [0.0, 5.6, 10.84], [0.0, 7.0, 12.83], [1.96, 8.34, 12.83], [-1.96, 4.12, 14.78], [0.0, 5.56, 14.78], [0.0, 7.0, 16.74], [1.96, 8.34, 16.74], [-1.96, 4.12, 18.7], [0.0, 5.56, 18.7], [0.0, 7.0, 20.65], [1.96, 8.34, 20.65], [-1.96, 4.12, 22.61], [0.0, 5.56, 22.61], [-0.01, 7.0, 24.57], [1.94, 8.33, 24.52], [-2.01, 4.13, 26.43], [-0.03, 5.52, 26.55], [-0.07, 7.25, 28.23], [-1.99, 2.84, 28.35], [-2.94, 6.37, 41.46], [-1.47, 3.18, 41.3], [2.37, 4.09, 40.65], [-0.2, 6.4, 40.53], [-0.34, 4.42, 38.3], [-2.87, 6.72, 38.09], [0.96, 7.71, 37.41], [2.38, 4.48, 37.21], [-1.74, 8.03, 35.07], [-0.31, 4.8, 34.81], [3.51, 5.78, 34.21], [0.96, 8.11, 33.97], [0.89, 6.15, 31.77], [-1.62, 8.51, 31.46], [-1.64, 3.9, 31.0], [-0.22, 0.64, 31.05]], "largest_force_eV_per_A": 0.038}, "run_times": ["structure search with the learned potential PET-MAD and D3 (64 atoms): 109 s on 16 vCPUs (AMD EPYC).", "r²SCAN+rVV10 potentials and edges of a bulk crystal in our DFT code (4 atoms): 7 s on 16 vCPUs (Intel Xeon).", "HSE06 band edges of a bulk crystal in our DFT code (4 atoms): 6 s on 16 vCPUs (AMD EPYC).", "r²SCAN+rVV10 relaxation of a slab in our DFT code, 5 runs (16 to 64 atoms): 38 to 376 s each on 16 vCPUs (AMD EPYC, Intel Xeon).", "r²SCAN+rVV10 single point of a slab in our DFT code, 5 runs (16 to 64 atoms): 23 to 299 s each on 16 vCPUs (AMD EPYC, Intel Xeon)."]}